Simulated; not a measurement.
{"reaction": "MoO2I2 + CH3OH → MoO(CH3O)(OH)I2", "what": "Addition in the gas: the H–CH3O bond of CH3OH adds across Mo=O, with CH3O going to Mo.", "about": "One reaction of two uncharged molecules in the gas. The first is a precursor for atomic layer or chemical vapour deposition, a fragment of one or the product of its earlier exchanges, and the other a co-reactant, etchant, by-product or radical that it may meet. Such reactions run where doses overlap, and are only analogues of those on a surface. The reaction was listed by rule, so the same pair may react faster in another way, and its molecules may never have been made. Each is taken as a monomer, though some, such as BH3 and many of Al's, dimerise. Formulas show which atoms are joined, and no multiple bonds.", "method": {"program": "PySCF 2.15.1, in Gaussian basis sets with density fitting. Elements beyond Kr have scalar-relativistic core potentials, and lighter ones no relativity.", "search": "The learned potential OrbMol-v2 searched each molecule's shapes, conformers and spins. It sought the path from random guesses with the bonds half made, and by drawing the free molecules together, and followed each saddle down on both sides. Isomers of one complex are taken to interconvert freely.", "structures": "The lowest few forms of each molecule and the lowest path's saddles were relaxed in ωB97X-D3(BJ), in def2-TZVP with def2-SVP on C and H. So were that path's intermediates, and the reactants' complex and the deepest one where the potential binds them by over 34 kJ/mol, in one whole spin. That functional also gave the harmonic vibrations (by finite differences), the dipoles, the Mayer bond orders and the Hirshfeld charges, whose free atoms are spherical, spin-restricted Hartree–Fock ones.", "energies": "Single points on those structures in def2-TZVPD, with no counterpoise correction. ωB97M-V is the main method, and each molecule has the spin that is lowest in it. Open shells are unrestricted, and so is a singlet saddle, pair's complex or molecule with a partly filled d shell, where ωB97X-D3(BJ) finds that lower. Those states were tested for stability only in that functional, from which the others start. The d⁰ molecules of Cr, Ru and Os were tested too, unless a doubt says otherwise, but are taken as open shells only where all four functionals prefer that by 8 kJ/mol or more, since exact exchange favours it. Other singlet molecules are restricted and untested. r²SCAN has no exact exchange, and usually puts barriers too low. Spin–orbit coupling is left out, but for the levels of free O, OH and halogen atoms, which are from separate first-order PBE0 runs in our DFT code.", "CCSD(T)": "On restricted Hartree–Fock orbitals with a frozen core, in def2-TZVPP, plus MP2's change on going to def2-QZVPP. It isn't extrapolated to a complete basis. Transition metals' outer s and p shells, and the d shells of Ga to Br and In to I, are correlated in these valence bases with no counterpoise correction, which overbinds their saddles and complexes (by up to 26 kJ/mol, or 39%, in a few tests in MP2).", "thermal_terms": "Ideal gases at 1 bar, of rigid rotors with unscaled harmonic vibrations, each in one conformer. The entropy of modes under about 100 cm⁻¹ is damped by Grimme's formula. All the methods share these terms.", "rates": "Transition-state theory from the free reactants over each saddle, with Eckart's tunnelling. That is in series with their meeting, as hard spheres 5 Å across, and with the products' parting, by detailed balance with such a meeting (or for a single product, with its falling apart at kT/h). They're forward rates, in the limit of high pressure, with any complex in a steady state. An error of 10 kJ/mol changes one eightfold at 300 °C. The shared entropies' error can be tenfold too, and isn't in the spread."}, "known_errors": ["Against measurements on small molecules, ωB97M-V missed three of our five marks. Its reaction enthalpies are off by 7 kJ/mol on average (8%) in 27 cases with no transition metal, which passed, and by 20 (24%) in 14 with one, which missed. Its 16 rates of abstraction are off threefold on average, which passed. Its 12 other rates are off twentyfold, and their changes between like cases by 106%, which missed. The worst are its only two of transition metals: Ti(NMe2)4 with NH3 is ten million times too slow, for no known reason, and Fe(CO)4 with H2, which changes spin, 20,000 times too fast. Its 20 activation energies are off by 7 kJ/mol (42%), which missed. In that order CCSD(T), which lacks that Ti case, is off by 6%, 16%, elevenfold, eightfold and 21%. Four more cases have no calculated rate. Nearly all the rates are of silanes and germanes, and none is of Mo, W, Ru, Rh or Ir, nor of an exchange between centres, a silylation, an addition to an oxo or a transfer of O.", "In 47 random cases with a rate, most of them small, a separate search from other random starts gave one over ten times higher in 1 (2%), by 300,000 times, and over ten times lower in 2.", "DFT refines only the potential's lowest saddle for a stage, unless that fails. "], "molecules": {"MoO2I2": {"spin": "singlet", "charges_e": ["Mo +0.75"], "dipole_D": 1.74, "symmetry_number": 2}, "CH3OH": {"spin": "singlet", "reacting_bonds": ["H–O 0.96 Å, order 0.98"], "dipole_D": 1.78, "symmetry_number": 1}, "MoO(CH3O)(OH)I2": {"spin": "singlet", "reacting_bonds": ["Mo–O 1.83 Å, order 1.10", "H–O 0.96 Å, order 0.94"], "charges_e": ["Mo +0.81"], "dipole_D": 2.73, "symmetry_number": 1}}, "the_parted_bond_in_the_product": "H–O 4.15 Å, order 0.00", "reaction_enthalpy_at_298_K_kJ_mol": {"ωB97M-V": -32.9, "PW6B95-D3(BJ)": -32.4, "PBE0-D3(BJ)": -35.7, "r²SCAN-D4": -43.0, "CCSD(T)": -19.4, "range": "23.6 kJ/mol, 72% of their mean size", "signs": "agree"}, "of_which_zero_point_kJ_mol": 4.1, "reaction_entropy_at_298_K_J_mol_K": -165.7, "ωB97M-V_reaction_free_energy_at_1_bar_kJ_mol": {"100 °C": 29.3, "200 °C": 46.1, "300 °C": 62.6, "400 °C": 78.9}, "paths": [{"whole_spin": "singlet", "tries": 192, "path": "The lowest found. A lower one may exist.", "stages": [{"saddle_between": "the reactants' complex and the product, by descents in DFT", "imaginary_mode_cm-1": "1327i", "enthalpy_over_the_free_reactants_at_298_K_kJ_mol": {"ωB97M-V": 70.3, "PW6B95-D3(BJ)": 65.0, "PBE0-D3(BJ)": 59.8, "r²SCAN-D4": 50.4, "CCSD(T)": 72.2, "range": "21.8 kJ/mol, 34% of their mean size", "signs": "agree"}, "of_which_zero_point_kJ_mol": -5.9, "entropy_at_298_K_J_mol_K": -164.3, "parting": ["H–O 1.25 Å, order 0.37"], "forming": ["Mo–O 2.10 Å, order 0.57", "H–O 1.17 Å, order 0.53"], "charge_on_the_first_reactants_atoms_e": -0.01, "structure_Å": "Mo 0.00 0.00 0.00; I -0.23 -0.05 -2.63; I -2.32 -1.00 0.47; O 1.09 -1.22 0.14; O 0.31 0.99 1.45; C 1.13 2.75 -1.49; H 1.96 2.21 -1.95; H 0.39 3.01 -2.26; H 1.51 3.67 -1.02; O 0.51 1.98 -0.47; H 0.53 1.93 0.78"}], "lowest_complexes_found": [{"what": "the reactants' complex", "enthalpy_over_the_free_reactants_at_298_K_kJ_mol": {"ωB97M-V": -45.8, "PW6B95-D3(BJ)": -38.7, "PBE0-D3(BJ)": -37.8, "r²SCAN-D4": -37.6, "range": "8.2 kJ/mol, 21% of their mean size", "signs": "agree"}, "entropy_at_298_K_J_mol_K": -152.5, "parting": ["H–O 0.97 Å, order 0.94"], "forming": ["Mo–O 2.40 Å, order 0.25", "H–O 3.25 Å, order 0.00"], "charge_on_the_first_reactants_atoms_e": -0.13}]}], "rates": {"°C": [100, 200, 300, 400], "log10_rate_constant_cm3_per_molecule_and_s": {"ωB97M-V": [-24.3, -22.4, -21.0, -20.0], "PW6B95-D3(BJ)": [-23.6, -21.8, -20.5, -19.6], "PBE0-D3(BJ)": [-22.9, -21.2, -20.1, -19.2], "r²SCAN-D4": [-21.6, -20.2, -19.2, -18.5], "CCSD(T)": [-24.6, -22.6, -21.2, -20.2], "range": [3.0, 2.4, 2.0, 1.7]}, "ωB97M-V_log10_chance_per_collision": [-14.9, -13.0, -11.7, -10.8], "ωB97M-V_limited_at_300_°C_by": "a saddle", "ωB97M-V_tunnelling_factor_at_the_highest_saddle": [3.8, 2.2, 1.7, 1.4]}, "doubts": ["A single product has to lose its energy in collisions, so at a reactor's low pressure the rate can be far lower, or the product may fall apart in another way."], "run_times": ["search over shapes, conformers and spins, with the learned potential OrbMol-v2, 3 runs (5 to 11 atoms): 12 to 48 s each on 4 vCPUs (AMD EPYC).", "ωB97X-D3(BJ) relaxations and vibrations, and single points in four functionals, in PySCF, 2 runs (5 to 11 atoms): 438 to 1,973 s each on 8 vCPUs (AMD EPYC, Intel Xeon).", "ωB97X-D3(BJ) relaxations and vibrations, and single points in four functionals, in PySCF (6 atoms): 31 s on 4 vCPUs (AMD EPYC).", "search for a reaction's path, with the learned potential OrbMol-v2, 2 runs (11 atoms): 256 to 459 s each on 16 vCPUs (AMD EPYC).", "ωB97X-D3(BJ) saddle search and vibrations, and single points in four functionals, in PySCF (11 atoms): 3,119 s on 8 vCPUs (AMD EPYC).", "ωB97X-D3(BJ) relaxation of a complex, its vibrations, and single points in four functionals, in PySCF (11 atoms): 1,137 s on 8 vCPUs (AMD EPYC).", "CCSD(T) in a triple-zeta basis, and MP2 in that and a quadruple-zeta one, in PySCF, 2 runs (11 atoms): 3,653 to 3,974 s each on 32 vCPUs (AMD EPYC).", "CCSD(T) in a triple-zeta basis, and MP2 in that and a quadruple-zeta one, in PySCF (5 atoms): 1,362 s on 8 vCPUs (AMD EPYC).", "CCSD(T) in a triple-zeta basis, and MP2 in that and a quadruple-zeta one, in PySCF (6 atoms): 21 s on 4 vCPUs (AMD EPYC)."]}